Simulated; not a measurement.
{"series": "Selective deposition: each precursor on a layer of SiMe₂(nOct)(NMe₂) [(dimethylamino)dimethyl(octyl)silane] on bare TiN(100)", "what_changes": "the precursor", "about": "These values are gathered from the members' own records, and the series may have further members that aren't given here. A pair of members is compared in the methods that have both. The methods disagree on it if two put it in opposite orders, each by more than any stated margin, and it's otherwise too close to tell if one is within that margin. Signs are counted likewise. A percentage is null where the mean size is within the margin. Agreement between methods doesn't show that they're right.", "quantities": [{"quantity": "the whole precursor's adsorption energy on the full layer, in eV", "methods_and_checks": ["Plane-wave PAW DFT on slabs in the DFT code. Learned potentials proposed the structures, r²SCAN+rVV10 converged them, and any other method is a single point on those. Energies have no zero-point terms. Each member has the fastest of its searched reactions, by transition-state theory at 250 °C and 10 Pa, so the sort can change along the series. A product can fall back until its by-product leaves, or until a further step uses it up, which is assumed to take a second. An H atom that splits off an arriving molecule on a metal is assumed not to return. The layer is one packing in a small periodic cell, on an ideal slab, and a missing molecule repeats in every cell. A real layer has a range of gaps, and boundaries and dirt, and can spread aside to make room. A co-reactant can also change it, as by hydrolysing a silane's remaining ligands. So these numbers don't say whether a real film grows. No barrier in a layer has been checked against a measurement. Forty cases on layers were searched again, from another seed and with twice the effort. In r²SCAN+rVV10, 76 bound states moved by 0.06 eV on average (5% of the binding), and three were lower by 0.2 to 0.9 eV. 126 reactions' tops moved by 0.15 eV (13% of their mean distance from the gas's level): 12 were lower by 0.2 to 1.3 eV, and 14 higher by 0.2 to 1.0. So the fastest rate at 250 °C moved over a hundredfold on 17 of 75 faces. Both searches share their potentials and their rules for sites, and can miss the same path. These are calculated steps on ideal slabs, and no forecast of whether or where a film grows, even where the methods agree. A rule that we built on such steps called 22 of 50 published cases of selective deposition rightly (44%), where always saying “no selectivity” gets 25."], "members": [{"member": "Mo(CO)₆ [hexacarbonylmolybdenum]", "r²SCAN+rVV10": -1.2, "rev-vdW-DF2": -0.72, "optB88-vdW": -1.01}, {"member": "Ru(EtCp)₂ [bis(ethylcyclopentadienyl)ruthenium]", "r²SCAN+rVV10": -0.68, "rev-vdW-DF2": -0.54, "optB88-vdW": -0.82}, {"member": "RuO₄ [ruthenium tetroxide]", "note": "No sound bound state of the whole precursor was found, but a pose reacted as DFT relaxed it."}]}, {"quantity": "the energy of the fastest reaction's top on the full layer, from the reactants, in eV", "methods_and_checks": ["Plane-wave PAW DFT on slabs in the DFT code. Learned potentials proposed the structures, r²SCAN+rVV10 converged them, and any other method is a single point on those. Energies have no zero-point terms. Each member has the fastest of its searched reactions, by transition-state theory at 250 °C and 10 Pa, so the sort can change along the series. A product can fall back until its by-product leaves, or until a further step uses it up, which is assumed to take a second. An H atom that splits off an arriving molecule on a metal is assumed not to return. The layer is one packing in a small periodic cell, on an ideal slab, and a missing molecule repeats in every cell. A real layer has a range of gaps, and boundaries and dirt, and can spread aside to make room. A co-reactant can also change it, as by hydrolysing a silane's remaining ligands. So these numbers don't say whether a real film grows. No barrier in a layer has been checked against a measurement. Forty cases on layers were searched again, from another seed and with twice the effort. In r²SCAN+rVV10, 76 bound states moved by 0.06 eV on average (5% of the binding), and three were lower by 0.2 to 0.9 eV. 126 reactions' tops moved by 0.15 eV (13% of their mean distance from the gas's level): 12 were lower by 0.2 to 1.3 eV, and 14 higher by 0.2 to 1.0. So the fastest rate at 250 °C moved over a hundredfold on 17 of 75 faces. Both searches share their potentials and their rules for sites, and can miss the same path. These are calculated steps on ideal slabs, and no forecast of whether or where a film grows, even where the methods agree. A rule that we built on such steps called 22 of 50 published cases of selective deposition rightly (44%), where always saying “no selectivity” gets 25."], "members": [{"member": "Mo(CO)₆ [hexacarbonylmolybdenum]", "note": "Mo(CO)₆ → Mo(CO)₅* + CO*. Its top is a constrained structure, and no saddle.", "r²SCAN+rVV10": -0.91, "rev-vdW-DF2": -0.48, "optB88-vdW": -0.77}, {"member": "Ru(EtCp)₂ [bis(ethylcyclopentadienyl)ruthenium]", "note": "Ru(EtCp)₂ → C₁₄H₁₇Ru* + H*, by C–H scission, on the face's metal atoms.", "r²SCAN+rVV10": 1.12, "rev-vdW-DF2": 1.32, "optB88-vdW": 1.0}, {"member": "RuO₄ [ruthenium tetroxide]", "note": "RuO₄ → RuO₃* + O*. Its top is a constrained structure, and no saddle. Somewhere on its path other bonds changed too, or an inhibitor was pushed up.", "r²SCAN+rVV10": -8.9, "rev-vdW-DF2": -7.32, "optB88-vdW": -7.74}]}, {"quantity": "the whole precursor's adsorption energy on the layer with one molecule missing, in eV", "methods_and_checks": ["Plane-wave PAW DFT on slabs in the DFT code. Learned potentials proposed the structures, r²SCAN+rVV10 converged them, and any other method is a single point on those. Energies have no zero-point terms. Each member has the fastest of its searched reactions, by transition-state theory at 250 °C and 10 Pa, so the sort can change along the series. A product can fall back until its by-product leaves, or until a further step uses it up, which is assumed to take a second. An H atom that splits off an arriving molecule on a metal is assumed not to return. The layer is one packing in a small periodic cell, on an ideal slab, and a missing molecule repeats in every cell. A real layer has a range of gaps, and boundaries and dirt, and can spread aside to make room. A co-reactant can also change it, as by hydrolysing a silane's remaining ligands. So these numbers don't say whether a real film grows. No barrier in a layer has been checked against a measurement. Forty cases on layers were searched again, from another seed and with twice the effort. In r²SCAN+rVV10, 76 bound states moved by 0.06 eV on average (5% of the binding), and three were lower by 0.2 to 0.9 eV. 126 reactions' tops moved by 0.15 eV (13% of their mean distance from the gas's level): 12 were lower by 0.2 to 1.3 eV, and 14 higher by 0.2 to 1.0. So the fastest rate at 250 °C moved over a hundredfold on 17 of 75 faces. Both searches share their potentials and their rules for sites, and can miss the same path. These are calculated steps on ideal slabs, and no forecast of whether or where a film grows, even where the methods agree. A rule that we built on such steps called 22 of 50 published cases of selective deposition rightly (44%), where always saying “no selectivity” gets 25."], "members": [{"member": "Mo(CO)₆ [hexacarbonylmolybdenum]", "r²SCAN+rVV10": -1.83, "rev-vdW-DF2": -1.26, "optB88-vdW": -1.6}, {"member": "Ru(EtCp)₂ [bis(ethylcyclopentadienyl)ruthenium]", "r²SCAN+rVV10": -1.28, "rev-vdW-DF2": -1.09, "optB88-vdW": -1.41}, {"member": "RuO₄ [ruthenium tetroxide]", "note": "No sound bound state of the whole precursor was found, but a pose reacted as DFT relaxed it."}]}]}